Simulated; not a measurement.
{"material": "6H SiC(0001)B on P2₁/m V₂O₅(001)", "family": "junctions of semiconductors and insulators", "design": {"substrate": "V2O5", "film": "SiC 6H", "fit": 1}, "method": "One abrupt interface between two stoichiometric slabs in vacuum, at 0 K, with the film strained to the substrate. Indices are on the axes of each space group's standard setting. Each crystal was relaxed beforehand in r²SCAN+rVV10 in VASP. The learned potential PET-MAD ranked its faces and endings, and with D3 chose the arrangement, and but for magnetic metals and some other magnets set the film's thinning and inner displacements and each slab's far face, which DFT holds as they are. r²SCAN+rVV10 in our DFT code (PAW, 480 eV, dipole correction) relaxed up to 6 Å on each side of the interface, and the same atoms of each slab alone, for up to three pairs of endings. The values are those of the pair with the highest work of separation less the cost of its two cuts, which is the potential's less what the bare slabs gain in DFT. Band edges are those of the unstrained bulk crystals in HSE06, plus any spin–orbit shift from r²SCAN in VASP, lined up by the atoms' potentials in each slab's middle, and followed to the interface along any field there.", "check_against_measurements": {"summary": "The valence offsets were compared with published measurements on 103 pairs, whatever face was measured, and the conduction offsets on 40, many of them derived from measured gaps. They were 0.91 and 0.93 eV off (root mean square). Half of the valence offsets were within 0.38 eV, but 19 missed by over 1 eV, and the worst by 3.9 eV. Sorted afterwards, those with a face that is said to be made neutral by a partly filled plane, or with a warning of a field, did no better than predicting no change, and those with a gap of over 6 eV were about 1.2 eV off. The work and the dipole are unchecked. About a fifth of the library was added after this comparison: most of its magnets, ordered alloys and semimetals, every crystal of over 24 atoms, and those with Pr, Nd or a noble gas.", "properties": {"valence offset": {"bar": "missed, with a mean error in a change of 0.92 eV, against a bar of 0.35 and 1.76 for predicting no change", "least_change_taken_as_resolved": "0.95 eV"}, "conduction offset": {"bar": "missed, with a mean error in a change of 0.70 eV, against a bar of 0.35 and 1.42 for predicting no change", "least_change_taken_as_resolved": "0.95 eV"}}}, "warnings": ["Nothing tests how far the two crystals would react in time, or whether this interface could be grown. Other faces, endings or oxygen contents can give very different values."], "caution": "Some of these results are doubtful; see the notes after them.", "substrate": {"formula": "V2O5", "space_group": "P2_1/m", "lattice_lengths_A": [6.248, 3.549, 6.996], "face": "(001)", "cells_in_the_ending": 1, "outer_planes_before_relaxing": "O, VO at 1.5 Å, O₂ at 2.2 Å, V at 2.8 Å", "on_the_relaxed_bare_face": "each element's outermost atom lies at a depth of 0.0 Å for O and 1.5 Å for V", "hse06_gap_eV": 2.83, "r2scan_rvv10_gap_without_spin_orbit_coupling_eV": 1.75, "spin_orbit_coupling_included": false, "bare_ionisation_energy_eV": 9.77, "bare_electron_affinity_eV": 6.93}, "film": {"formula": "SiC", "space_group": "P6_3mc (6H)", "lattice_lengths_A": [3.074, 3.074, 15.086], "face": "(0001)B", "cells_in_the_ending": 4, "outer_planes_before_relaxing": "Si, C₄ at 1.9 Å, Si₄ at 2.5 Å", "on_the_relaxed_bare_face": "each element's outermost atom lies at a depth of 0.0 Å for Si and 0.9 Å for C", "note": "The lattice lengths are the unstrained crystal's, and the bare levels the strained film's.", "hse06_gap_eV": 2.91, "r2scan_rvv10_gap_without_spin_orbit_coupling_eV": 2.36, "spin_orbit_coupling_included": false, "bare_ionisation_energy_eV": 5.87, "bare_electron_affinity_eV": 2.96}, "fit": "8 cells of SiC(0001)B on 3 of V₂O₅(001), with [11-20] along [100], in 66.5 Å² and 270 atoms; the film is strained by +1.6% and +0.0% in the plane and −0.1% along its normal", "values": {"valence_offset_eV": 1.71, "conduction_offset_eV": 1.79, "work_of_separation_J_per_m2": 1.33, "shortest_distance_across_A": 1.61, "interface_dipole_eV": -2.19, "alignment": "staggered (type II), with the lower conduction edge in V₂O₅ and the higher valence edge in SiC"}, "standard_errors": {"work_of_separation_J_per_m2": 0.07, "valence_offset_eV": 0.14, "conduction_offset_eV": 0.14, "interface_dipole_eV": 0.13, "shortest_distance_across_A": 0.01}, "definitions": {"valence_offset_eV": "The film's valence edge less the substrate's.", "conduction_offset_eV": "The film's conduction edge less the substrate's.", "work_of_separation_J_per_m2": "The energy to part the interface into two relaxed slabs, with the film still strained.", "shortest_distance_across_A": "The shortest distance between an atom of the substrate and one of the film.", "interface_dipole_eV": "How far joining raises the film's levels against the substrate's, from where a common vacuum level puts them.", "standard_errors": "Rough allowances for tied endings, a field in a slab, charge in r²SCAN's bands or a semimetal's gap on the k-mesh. They aren't statistical, and leave out the method's own error."}, "search": ["the learned potential PET-MAD, with D3's dispersion, relaxed 30 placings of 3 pairs of endings, and has a work of separation of 1.58 J/m² for this one", "V₂O₅ ends, before relaxing and in one cell of its face, in O, VO at 1.5 Å, O₂ at 2.2 Å, V at 2.8 Å", "SiC(0001)B is made neutral by a partly filled outer plane, and ends, before relaxing and in 4 cells of its face, in Si, C₄ at 1.9 Å, Si₄ at 2.5 Å"], "other_endings": ["in the same DFT with SiC ending in another arrangement of the same planes, which ranks 0.01 J/m² behind: valence offset +1.57 eV, conduction offset +1.65 eV, dipole −2.24 eV and work of separation 1.18 J/m², with a bare ionisation energy of 5.96 eV for SiC and Si–O nearest across (its joined cell's furthest atom, of Si, moved 1.85 Å; less sure, for a field in a slab, next to no gap in the joined cell, states deep in a bare slab's gap, a rearranged joined cell and a rearranged bare slab)", "in the same DFT with SiC ending in C₃, Si₄ at 0.6 Å, C₄ at 2.5 Å, which ranks 0.48 J/m² behind: valence offset +1.27 eV, conduction offset +1.35 eV, dipole −1.04 eV and work of separation 0.98 J/m², with a bare ionisation energy of 7.45 eV for SiC and C–O nearest across (its joined cell's furthest atom, of O, moved 0.60 Å; less sure, for a field in a slab, next to no gap in the joined cell and states deep in a bare slab's gap)", "another pair of endings ties with the first, in this ranking or in the potential's alone, so its values could have come first"], "bonding": "shortest distance across 1.61 Å (Si–O, the film's atom first); contacts within 1.17 times their covalent radii and 0.7 Å of both atoms' shortest: Si–O 4.5 per nm² at 1.61–1.66 Å", "structure": {"cell_A": [[0.0, 6.248, 0.0], [-10.647, 0.0, 0.0], [0.0, 0.0, 57.6]], "symbols": "O O V O O V O O V O O V O O O O V O O V O O V O O V O O O O V O O V O O V O O V O O O O V O O V O O V O O V O O O O V O O V O O V O O V O O O O V O O V O O V O O V O O O O V O O V O O V O O V O O O O V O O V O O V O O V O O O O V O O V O O V O O V O O Si Si Si C C C C Si Si Si Si C C C C Si Si Si Si C C C C Si Si Si Si C C C C Si Si Si Si C C C C Si Si Si Si C C C C Si Si Si Si C C C C Si Si Si Si C C C C Si Si Si Si C C C C Si Si Si Si C C C C Si Si Si Si C C C C Si Si Si Si C C C C Si Si Si Si C C C C Si Si Si Si C C C C Si Si Si Si C C C C Si Si Si Si C C C C Si Si Si Si C C C C Si Si Si Si C C C C Si", "substrate_atoms": 126, "positions_from_the_learned_potential_A": [[-4.43, 1.88, 6.85], [-4.44, 5.88, 8.23], [-4.43, 1.48, 8.35], [-6.21, 1.51, 8.96], [-4.44, 3.38, 9.09], [-4.44, 4.91, 9.65], [-6.21, 5.21, 10.11], [-4.44, 0.82, 10.59], [-6.21, 1.13, 11.04], [-6.21, 2.66, 11.57], [-4.44, 4.53, 11.74], [-6.21, 4.57, 12.34], [-6.21, 0.15, 12.47], [-4.44, 1.95, 13.84], [-6.21, 4.15, 13.85], [-4.44, 5.95, 15.22], [-4.44, 1.55, 15.37], [-6.21, 1.56, 15.97], [-4.44, 3.43, 16.12], [-4.44, 4.97, 16.65], [-6.21, 5.29, 17.12], [-4.44, 0.85, 17.57], [-6.21, 1.16, 18.04], [-6.21, 2.71, 18.57], [-4.44, 4.58, 18.72], [-6.21, 4.58, 19.32], [-6.21, 0.19, 19.47], [-4.44, 1.99, 20.84], [-6.21, 4.18, 20.85], [-4.36, 6.01, 22.29], [-4.43, 1.63, 22.35], [-6.21, 1.61, 22.96], [-4.43, 3.48, 23.11], [-4.44, 5.01, 23.66], [-6.22, 5.32, 24.1], [-4.42, 0.97, 24.62], [-6.21, 1.32, 24.95], [-6.21, 2.81, 25.55], [-4.49, 4.69, 25.65], [-6.21, 4.81, 26.2], [-6.2, 0.28, 26.45], [-6.54, 4.26, 27.81], [-0.88, 1.88, 6.85], [-0.89, 5.88, 8.23], [-0.89, 1.48, 8.35], [-2.66, 1.51, 8.96], [-0.89, 3.38, 9.09], [-0.89, 4.91, 9.65], [-2.66, 5.21, 10.11], [-0.89, 0.82, 10.59], [-2.67, 1.13, 11.04], [-2.66, 2.66, 11.57], [-0.89, 4.53, 11.74], [-2.66, 4.57, 12.34], [-2.66, 0.15, 12.47], [-0.89, 1.95, 13.84], [-2.66, 4.15, 13.85], [-0.89, 5.95, 15.22], [-0.89, 1.55, 15.37], [-2.66, 1.56, 15.97], [-0.89, 3.43, 16.12], [-0.89, 4.97, 16.65], [-2.66, 5.29, 17.12], [-0.89, 0.85, 17.57], [-2.66, 1.16, 18.04], [-2.66, 2.71, 18.57], [-0.89, 4.58, 18.72], [-2.66, 4.58, 19.32], [-2.66, 0.19, 19.47], [-0.89, 1.99, 20.84], [-2.66, 4.18, 20.85], [-0.87, 6.03, 22.18], [-0.88, 1.74, 22.37], [-2.64, 1.63, 22.99], [-0.89, 3.53, 23.09], [-0.88, 5.12, 23.55], [-2.59, 5.24, 24.25], [-0.88, 0.88, 24.62], [-2.65, 1.32, 24.99], [-2.6, 2.83, 25.55], [-0.87, 4.64, 26.33], [-2.63, 4.78, 26.25], [-2.69, 0.27, 26.47], [-3.16, 4.19, 27.81], [-7.98, 1.88, 6.85], [-7.99, 5.88, 8.23], [-7.98, 1.48, 8.35], [-9.76, 1.51, 8.96], [-7.99, 3.38, 9.09], [-7.99, 4.91, 9.65], [-9.76, 5.21, 10.11], [-7.99, 0.82, 10.59], [-9.76, 1.13, 11.04], [-9.76, 2.66, 11.57], [-7.99, 4.53, 11.74], [-9.76, 4.57, 12.34], [-9.76, 0.15, 12.47], [-7.99, 1.95, 13.84], [-9.76, 4.15, 13.85], [-7.99, 5.95, 15.22], [-7.99, 1.55, 15.37], [-9.76, 1.56, 15.97], [-7.99, 3.43, 16.12], [-7.99, 4.97, 16.65], [-9.76, 5.29, 17.12], [-7.99, 0.85, 17.57], [-9.76, 1.16, 18.04], [-9.76, 2.71, 18.57], [-7.99, 4.58, 18.72], [-9.76, 4.58, 19.32], [-9.76, 0.19, 19.47], [-7.99, 1.99, 20.84], [-9.76, 4.18, 20.85], [-8.08, 6.02, 22.29], [-8.0, 1.64, 22.35], [-9.78, 1.65, 23.01], [-8.0, 3.48, 23.1], [-8.02, 5.01, 23.66], [-9.83, 5.24, 24.27], [-8.0, 0.98, 24.63], [-9.76, 1.32, 25.03], [-9.8, 2.82, 25.64], [-7.95, 4.69, 25.63], [-9.72, 4.77, 26.35], [-9.72, 0.27, 26.5], [-9.14, 4.27, 27.95], [-0.5, 2.6, 50.75], [-3.09, 1.07, 50.75], [-0.5, 5.8, 50.75], [-10.28, 1.07, 50.47], [-2.24, 2.59, 50.47], [-10.24, 4.2, 50.51], [-2.24, 5.8, 50.47], [-10.25, 1.08, 48.59], [-2.27, 2.64, 48.59], [-10.25, 4.2, 48.5], [-2.27, 5.75, 48.59], [-4.05, 5.76, 47.96], [-1.39, 4.2, 47.96], [-4.05, 2.64, 47.96], [-1.39, 1.07, 47.94], [-4.04, 5.76, 46.06], [-1.38, 4.2, 46.06], [-4.04, 2.64, 46.06], [-1.38, 1.07, 46.06], [-10.25, 1.07, 45.43], [-2.26, 2.64, 45.43], [-10.25, 4.2, 45.43], [-2.26, 5.76, 45.43], [-10.24, 1.07, 43.54], [-2.26, 2.64, 43.54], [-10.24, 4.2, 43.54], [-2.26, 5.76, 43.54], [-3.14, 4.2, 42.92], [-0.48, 2.64, 42.92], [-3.14, 1.07, 42.92], [-0.48, 5.76, 42.92], [-3.13, 4.2, 41.03], [-0.47, 2.63, 41.03], [-3.13, 1.07, 41.03], [-0.47, 5.76, 41.03], [-4.01, 5.76, 40.41], [-1.35, 4.2, 40.41], [-4.01, 2.63, 40.41], [-1.35, 1.07, 40.41], [-4.02, 5.76, 38.52], [-1.36, 4.2, 38.52], [-4.02, 2.64, 38.52], [-1.36, 1.07, 38.52], [-3.14, 4.2, 37.89], [-0.48, 2.64, 37.89], [-3.14, 1.07, 37.89], [-0.48, 5.76, 37.89], [-3.14, 4.2, 36.01], [-0.48, 2.64, 36.01], [-3.14, 1.07, 36.01], [-0.48, 5.76, 36.01], [-10.25, 1.07, 35.38], [-2.26, 2.64, 35.38], [-10.25, 4.2, 35.38], [-2.26, 5.76, 35.38], [-10.27, 1.07, 33.44], [-2.27, 2.62, 33.49], [-10.24, 4.2, 33.49], [-2.27, 5.78, 33.49], [-4.06, 5.77, 32.97], [-1.4, 4.2, 32.96], [-4.06, 2.63, 32.97], [-1.42, 1.07, 32.81], [-4.09, 5.82, 31.09], [-1.36, 4.2, 31.08], [-4.09, 2.57, 31.09], [-1.44, 1.07, 30.74], [-10.27, 1.07, 30.49], [-2.36, 2.75, 30.39], [-10.27, 4.2, 30.6], [-2.36, 5.64, 30.39], [-3.19, 4.19, 29.41], [-5.82, 5.72, 50.75], [-8.41, 4.2, 50.75], [-5.82, 2.67, 50.75], [-4.96, 4.2, 50.47], [-7.56, 5.72, 50.47], [-4.92, 1.07, 50.51], [-7.56, 2.67, 50.47], [-4.93, 4.2, 48.59], [-7.6, 5.77, 48.59], [-4.93, 1.08, 48.5], [-7.6, 2.63, 48.59], [-9.37, 2.63, 47.96], [-6.72, 1.07, 47.96], [-9.37, 5.76, 47.96], [-6.71, 4.2, 47.94], [-9.37, 2.64, 46.06], [-6.71, 1.07, 46.06], [-9.37, 5.76, 46.06], [-6.71, 4.2, 46.06], [-4.92, 4.2, 45.43], [-7.59, 5.76, 45.43], [-4.92, 1.07, 45.43], [-7.59, 2.64, 45.43], [-4.92, 4.2, 43.54], [-7.58, 5.76, 43.54], [-4.92, 1.07, 43.54], [-7.58, 2.64, 43.54], [-8.46, 1.07, 42.92], [-5.8, 5.76, 42.92], [-8.46, 4.2, 42.92], [-5.8, 2.64, 42.92], [-8.46, 1.07, 41.03], [-5.8, 5.76, 41.03], [-8.46, 4.2, 41.03], [-5.8, 2.63, 41.03], [-9.34, 2.63, 40.41], [-6.68, 1.07, 40.41], [-9.34, 5.76, 40.41], [-6.68, 4.2, 40.41], [-9.34, 2.64, 38.52], [-6.68, 1.07, 38.52], [-9.34, 5.76, 38.52], [-6.68, 4.2, 38.52], [-8.46, 1.07, 37.89], [-5.8, 5.76, 37.89], [-8.46, 4.2, 37.89], [-5.8, 2.64, 37.89], [-8.47, 1.07, 36.01], [-5.81, 5.76, 36.01], [-8.47, 4.2, 36.01], [-5.81, 2.64, 36.01], [-4.93, 4.2, 35.38], [-7.59, 5.76, 35.38], [-4.93, 1.07, 35.38], [-7.59, 2.64, 35.38], [-4.92, 4.2, 33.52], [-7.6, 5.78, 33.46], [-4.98, 1.07, 33.48], [-7.6, 2.62, 33.46], [-9.37, 2.64, 32.87], [-6.75, 1.07, 32.79], [-9.37, 5.76, 32.88], [-6.69, 4.2, 32.9], [-9.39, 2.64, 30.91], [-6.74, 1.08, 30.65], [-9.39, 5.76, 30.92], [-6.59, 4.2, 31.03], [-4.79, 4.19, 30.46], [-7.6, 5.62, 30.24], [-4.95, 1.07, 30.54], [-7.61, 2.79, 30.22], [-7.79, 4.21, 28.9]], "relaxed_positions_A": [[-4.43, 1.88, 6.85], [-4.44, 5.88, 8.23], [-4.43, 1.48, 8.35], [-6.21, 1.51, 8.96], [-4.44, 3.38, 9.09], [-4.44, 4.91, 9.65], [-6.21, 5.21, 10.11], [-4.44, 0.82, 10.59], [-6.21, 1.13, 11.04], [-6.21, 2.66, 11.57], [-4.44, 4.53, 11.74], [-6.21, 4.57, 12.34], [-6.21, 0.15, 12.47], [-4.44, 1.95, 13.84], [-6.21, 4.15, 13.85], [-4.44, 5.95, 15.22], [-4.44, 1.55, 15.37], [-6.21, 1.56, 15.97], [-4.44, 3.43, 16.12], [-4.44, 4.97, 16.65], [-6.21, 5.29, 17.12], [-4.44, 0.85, 17.57], [-6.21, 1.16, 18.04], [-6.21, 2.71, 18.57], [-4.44, 4.58, 18.72], [-6.21, 4.58, 19.32], [-6.21, 0.19, 19.47], [-4.44, 1.99, 20.84], [-6.21, 4.18, 20.85], [-4.38, 5.99, 22.28], [-4.42, 1.63, 22.35], [-6.21, 1.58, 22.95], [-4.42, 3.46, 23.1], [-4.43, 5.0, 23.66], [-6.22, 5.29, 24.14], [-4.42, 0.91, 24.61], [-6.2, 1.29, 24.94], [-6.2, 2.77, 25.57], [-4.48, 4.66, 25.65], [-6.21, 4.78, 26.21], [-6.21, 0.24, 26.45], [-6.54, 4.24, 27.84], [-0.88, 1.88, 6.85], [-0.89, 5.88, 8.23], [-0.89, 1.48, 8.35], [-2.66, 1.51, 8.96], [-0.89, 3.38, 9.09], [-0.89, 4.91, 9.65], [-2.66, 5.21, 10.11], [-0.89, 0.82, 10.59], [-2.67, 1.13, 11.04], [-2.66, 2.66, 11.57], [-0.89, 4.53, 11.74], [-2.66, 4.57, 12.34], [-2.66, 0.15, 12.47], [-0.89, 1.95, 13.84], [-2.66, 4.15, 13.85], [-0.89, 5.95, 15.22], [-0.89, 1.55, 15.37], [-2.66, 1.56, 15.97], [-0.89, 3.43, 16.12], [-0.89, 4.97, 16.65], [-2.66, 5.29, 17.12], [-0.89, 0.85, 17.57], [-2.66, 1.16, 18.04], [-2.66, 2.71, 18.57], [-0.89, 4.58, 18.72], [-2.66, 4.58, 19.32], [-2.66, 0.19, 19.47], [-0.89, 1.99, 20.84], [-2.66, 4.18, 20.85], [-0.87, 6.0, 22.2], [-0.88, 1.73, 22.37], [-2.64, 1.6, 22.98], [-0.88, 3.51, 23.09], [-0.87, 5.1, 23.57], [-2.6, 5.23, 24.25], [-0.88, 0.84, 24.62], [-2.65, 1.28, 24.99], [-2.61, 2.79, 25.56], [-0.87, 4.65, 26.25], [-2.65, 4.75, 26.25], [-2.69, 0.24, 26.48], [-3.13, 4.18, 27.82], [-7.98, 1.88, 6.85], [-7.99, 5.88, 8.23], [-7.98, 1.48, 8.35], [-9.76, 1.51, 8.96], [-7.99, 3.38, 9.09], [-7.99, 4.91, 9.65], [-9.76, 5.21, 10.11], [-7.99, 0.82, 10.59], [-9.76, 1.13, 11.04], [-9.76, 2.66, 11.57], [-7.99, 4.53, 11.74], [-9.76, 4.57, 12.34], [-9.76, 0.15, 12.47], [-7.99, 1.95, 13.84], [-9.76, 4.15, 13.85], [-7.99, 5.95, 15.22], [-7.99, 1.55, 15.37], [-9.76, 1.56, 15.97], [-7.99, 3.43, 16.12], [-7.99, 4.97, 16.65], [-9.76, 5.29, 17.12], [-7.99, 0.85, 17.57], [-9.76, 1.16, 18.04], [-9.76, 2.71, 18.57], [-7.99, 4.58, 18.72], [-9.76, 4.58, 19.32], [-9.76, 0.19, 19.47], [-7.99, 1.99, 20.84], [-9.76, 4.18, 20.85], [-8.05, 6.0, 22.29], [-8.0, 1.64, 22.36], [-9.77, 1.61, 22.99], [-8.0, 3.46, 23.1], [-8.01, 5.0, 23.66], [-9.82, 5.22, 24.28], [-7.99, 0.92, 24.62], [-9.76, 1.28, 25.03], [-9.79, 2.78, 25.65], [-7.96, 4.67, 25.64], [-9.72, 4.73, 26.34], [-9.7, 0.23, 26.49], [-9.16, 4.27, 27.96], [-0.52, 2.6, 50.76], [-3.11, 1.08, 50.76], [-0.52, 5.8, 50.76], [-10.3, 1.08, 50.48], [-2.26, 2.6, 50.48], [-10.26, 4.2, 50.52], [-2.26, 5.81, 50.48], [-10.27, 1.08, 48.6], [-2.29, 2.65, 48.6], [-10.27, 4.21, 48.51], [-2.29, 5.76, 48.6], [-4.07, 5.77, 47.97], [-1.41, 4.21, 47.97], [-4.07, 2.65, 47.97], [-1.41, 1.08, 47.95], [-4.06, 5.77, 46.07], [-1.4, 4.21, 46.07], [-4.06, 2.64, 46.07], [-1.4, 1.08, 46.07], [-10.26, 1.08, 45.44], [-2.28, 2.64, 45.44], [-10.26, 4.21, 45.44], [-2.28, 5.77, 45.44], [-10.26, 1.08, 43.55], [-2.27, 2.64, 43.55], [-10.26, 4.21, 43.55], [-2.27, 5.77, 43.55], [-3.15, 4.21, 42.93], [-0.49, 2.64, 42.93], [-3.15, 1.08, 42.93], [-0.49, 5.77, 42.93], [-3.15, 4.2, 41.04], [-0.49, 2.64, 41.04], [-3.15, 1.08, 41.04], [-0.49, 5.77, 41.04], [-4.03, 5.77, 40.42], [-1.37, 4.2, 40.42], [-4.03, 2.64, 40.42], [-1.37, 1.08, 40.42], [-4.04, 5.77, 38.53], [-1.37, 4.21, 38.53], [-4.04, 2.64, 38.53], [-1.37, 1.08, 38.53], [-3.16, 4.2, 37.91], [-0.49, 2.64, 37.91], [-3.16, 1.08, 37.91], [-0.49, 5.77, 37.91], [-3.16, 4.21, 36.02], [-0.5, 2.64, 36.02], [-3.16, 1.08, 36.02], [-0.5, 5.77, 36.02], [-10.27, 1.08, 35.4], [-2.28, 2.64, 35.4], [-10.27, 4.21, 35.4], [-2.28, 5.77, 35.4], [-10.29, 1.08, 33.46], [-2.29, 2.63, 33.51], [-10.26, 4.21, 33.5], [-2.29, 5.79, 33.51], [-4.08, 5.78, 32.97], [-1.41, 4.21, 32.97], [-4.08, 2.64, 32.97], [-1.43, 1.08, 32.82], [-4.09, 5.81, 31.11], [-1.37, 4.21, 31.11], [-4.09, 2.6, 31.11], [-1.45, 1.08, 30.77], [-10.26, 1.08, 30.51], [-2.36, 2.75, 30.38], [-10.28, 4.21, 30.62], [-2.36, 5.66, 30.38], [-3.19, 4.2, 29.43], [-5.84, 5.73, 50.76], [-8.43, 4.2, 50.76], [-5.84, 2.68, 50.76], [-4.98, 4.2, 50.48], [-7.58, 5.73, 50.48], [-4.94, 1.08, 50.52], [-7.58, 2.68, 50.48], [-4.94, 4.21, 48.6], [-7.61, 5.77, 48.6], [-4.95, 1.08, 48.51], [-7.61, 2.64, 48.6], [-9.39, 2.64, 47.97], [-6.73, 1.08, 47.97], [-9.39, 5.77, 47.97], [-6.73, 4.21, 47.95], [-9.39, 2.64, 46.07], [-6.72, 1.08, 46.07], [-9.39, 5.77, 46.07], [-6.72, 4.21, 46.07], [-4.94, 4.21, 45.44], [-7.6, 5.77, 45.44], [-4.94, 1.08, 45.44], [-7.6, 2.64, 45.44], [-4.94, 4.21, 43.55], [-7.6, 5.77, 43.55], [-4.94, 1.08, 43.55], [-7.6, 2.64, 43.55], [-8.48, 1.08, 42.93], [-5.82, 5.77, 42.93], [-8.48, 4.21, 42.93], [-5.82, 2.64, 42.93], [-8.47, 1.08, 41.04], [-5.81, 5.77, 41.04], [-8.47, 4.2, 41.04], [-5.81, 2.64, 41.04], [-9.35, 2.64, 40.42], [-6.69, 1.08, 40.42], [-9.35, 5.77, 40.42], [-6.69, 4.2, 40.42], [-9.36, 2.64, 38.53], [-6.7, 1.08, 38.53], [-9.36, 5.77, 38.53], [-6.7, 4.21, 38.53], [-8.48, 1.08, 37.91], [-5.82, 5.77, 37.91], [-8.48, 4.2, 37.91], [-5.82, 2.64, 37.91], [-8.48, 1.08, 36.02], [-5.82, 5.77, 36.02], [-8.48, 4.21, 36.02], [-5.82, 2.64, 36.02], [-4.94, 4.21, 35.4], [-7.6, 5.77, 35.4], [-4.94, 1.08, 35.4], [-7.6, 2.64, 35.4], [-4.94, 4.21, 33.54], [-7.61, 5.78, 33.48], [-4.98, 1.08, 33.5], [-7.61, 2.63, 33.48], [-9.39, 2.65, 32.89], [-6.76, 1.09, 32.78], [-9.39, 5.77, 32.9], [-6.7, 4.21, 32.9], [-9.38, 2.65, 30.94], [-6.76, 1.08, 30.69], [-9.38, 5.76, 30.94], [-6.6, 4.21, 31.04], [-4.8, 4.2, 30.44], [-7.61, 5.63, 30.24], [-4.95, 1.08, 30.56], [-7.61, 2.79, 30.22], [-7.8, 4.22, 28.91]], "largest_force_eV_per_A": 0.027}, "notes_on_the_results": {"warnings": ["The slab of SiC carries a field, by which its levels are put 0.81 eV higher at the interface than in its middle. The values are less sure for that.", "Alone, the slab of SiC has states deep in its gap, as a face that isn't fully reconstructed does. Its bare levels, the dipole and the work may therefore be far from a real surface's, and so may the line-up where the crystals hardly bond.", "The joined cell has next to no gap in r²SCAN, so the offsets depend on how the states there are filled.", "The joined cell has rearranged, moving an atom of Si in SiC by 2.0 Å, and another search could end elsewhere.", "Alone, the slab of SiC has rearranged, moving an atom of Si by 2.0 Å. Its bare levels are that slab's, and the work is measured against it."]}, "run_times": ["structure search with the learned potential PET-MAD and D3 (270 atoms): 1,145 s on 16 vCPUs (AMD EPYC).", "r²SCAN+rVV10 potentials and edges of a bulk crystal in our DFT code, 2 runs (12 to 14 atoms): 6 to 10 s each on 16 vCPUs (AMD EPYC).", "HSE06 band edges of a bulk crystal in our DFT code, 2 runs (12 to 14 atoms): 11 to 13 s each on 16 vCPUs (AMD EPYC, Intel Xeon).", "r²SCAN+rVV10 relaxation of a slab in our DFT code, 7 runs (126 to 270 atoms): 133 to 3,040 s each on 16 vCPUs (AMD EPYC, Intel Xeon).", "r²SCAN+rVV10 single point of a slab in our DFT code, 7 runs (126 to 270 atoms): 65 to 455 s each on 16 vCPUs (Intel Xeon)."]}